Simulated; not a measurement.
{"material": "R-3m NaInS₂(10-14) on F-43m ZnSe(110)", "family": "junctions of semiconductors and insulators", "design": {"substrate": "ZnSe", "film": "NaInS2", "fit": 1}, "method": "One abrupt interface between two stoichiometric slabs in vacuum, at 0 K, with the film strained to the substrate. Indices are on the axes of each space group's standard setting. Each crystal was relaxed beforehand in r²SCAN+rVV10 in VASP. The learned potential PET-MAD ranked its faces and endings, and with D3 chose the arrangement, and but for magnetic metals and some other magnets set the film's thinning and inner displacements and each slab's far face, which DFT holds as they are. r²SCAN+rVV10 in our DFT code (PAW, 480 eV, dipole correction) relaxed up to 6 Å on each side of the interface, and the same atoms of each slab alone, for up to three pairs of endings. The values are those of the pair with the highest work of separation less the cost of its two cuts, which is the potential's less what the bare slabs gain in DFT. Band edges are those of the unstrained bulk crystals in HSE06, plus any spin–orbit shift from r²SCAN in VASP, lined up by the atoms' potentials in each slab's middle, and followed to the interface along any field there.", "check_against_measurements": {"summary": "The valence offsets were compared with published measurements on 103 pairs, whatever face was measured, and the conduction offsets on 40, many of them derived from measured gaps. They were 0.91 and 0.93 eV off (root mean square). Half of the valence offsets were within 0.38 eV, but 19 missed by over 1 eV, and the worst by 3.9 eV. Sorted afterwards, those with a face that is said to be made neutral by a partly filled plane, or with a warning of a field, did no better than predicting no change, and those with a gap of over 6 eV were about 1.2 eV off. The work and the dipole are unchecked. About a fifth of the library was added after this comparison: most of its magnets, ordered alloys and semimetals, every crystal of over 24 atoms, and those with Pr, Nd or a noble gas.", "properties": {"valence offset": {"bar": "missed, with a mean error in a change of 0.92 eV, against a bar of 0.35 and 1.76 for predicting no change", "least_change_taken_as_resolved": "0.95 eV"}, "conduction offset": {"bar": "missed, with a mean error in a change of 0.70 eV, against a bar of 0.35 and 1.42 for predicting no change", "least_change_taken_as_resolved": "0.95 eV"}}}, "known_limit": "Our DFT code often warns that a k-mesh, which is shifted off Γ, lacks the crystal's symmetry. For 107 bulk crystals with that warning, the HSE06 gaps were within 0.1 eV of VASP's. Its effect on the slabs is untested.", "warnings": ["Nothing tests how far the two crystals would react in time, or whether this interface could be grown. Other faces, endings or oxygen contents can give very different values."], "substrate": {"formula": "ZnSe", "space_group": "F-43m", "lattice_lengths_A": [5.645, 5.645, 5.645], "face": "(110)", "cells_in_the_ending": 1, "outer_planes_before_relaxing": "ZnSe, ZnSe at 2.0 Å", "on_the_relaxed_bare_face": "each element's outermost atom lies at a depth of 0.0 Å for Se and 0.6 Å for Zn", "hse06_gap_eV": 2.34, "r2scan_rvv10_gap_without_spin_orbit_coupling_eV": 1.87, "spin_orbit_coupling_included": true, "bare_ionisation_energy_eV": 6.18, "bare_electron_affinity_eV": 3.84}, "film": {"formula": "NaInS2", "space_group": "R-3m", "lattice_lengths_A": [3.808, 3.808, 19.697], "face": "(10-14)", "cells_in_the_ending": 1, "outer_planes_before_relaxing": "NaInS₂, NaInS₂ at 2.8 Å", "on_the_relaxed_bare_face": "each element's outermost atom lies at a depth of 0.0 Å for S, 0.1 Å for Na and 0.4 Å for In", "note": "The lattice lengths are the unstrained crystal's, and the bare levels the strained film's.", "hse06_gap_eV": 2.8, "r2scan_rvv10_gap_without_spin_orbit_coupling_eV": 2.29, "spin_orbit_coupling_included": true, "bare_ionisation_energy_eV": 6.08, "bare_electron_affinity_eV": 3.27}, "fit": "3 cells of NaInS₂(10-14) on 4 of ZnSe(110), with [20-2-1] along [1-10], in 90.1 Å² and 164 atoms; the film is strained by +1.0% and −1.2% in the plane and +0.3% along its normal", "values": {"valence_offset_eV": -1.15, "conduction_offset_eV": -0.69, "work_of_separation_J_per_m2": 0.46, "shortest_distance_across_A": 2.44, "interface_dipole_eV": -1.25, "alignment": "staggered (type II), with the lower conduction edge in NaInS₂ and the higher valence edge in ZnSe"}, "standard_errors": {}, "definitions": {"valence_offset_eV": "The film's valence edge less the substrate's.", "conduction_offset_eV": "The film's conduction edge less the substrate's.", "work_of_separation_J_per_m2": "The energy to part the interface into two relaxed slabs, with the film still strained.", "shortest_distance_across_A": "The shortest distance between an atom of the substrate and one of the film.", "interface_dipole_eV": "How far joining raises the film's levels against the substrate's, from where a common vacuum level puts them."}, "search": ["the learned potential PET-MAD, with D3's dispersion, relaxed 32 placings, and has a work of separation of 0.52 J/m² for this one", "ZnSe ends, before relaxing and in one cell of its face, in ZnSe, ZnSe at 2.0 Å", "NaInS₂ ends, before relaxing and in one cell of its face, in NaInS₂, NaInS₂ at 2.8 Å"], "other_endings": [], "bonding": "shortest distance across 2.44 Å (S–Zn, the film's atom first); contacts within 1.17 times their covalent radii and 0.7 Å of both atoms' shortest: S–Zn 3.3 per nm² at 2.44–2.49 Å, In–Se 2.2 per nm² at 2.72–2.75 Å, Na–Se 2.2 per nm² at 2.76–2.80 Å", "structure": {"cell_A": [[7.983, 0.0, 0.0], [0.0, 11.289, 0.0], [0.0, 0.0, 50.4]], "symbols": "Zn Se Zn Se Zn Se Zn Se Zn Se Zn Se Zn Se Zn Se Zn Se Zn Se Zn Se Zn Se Zn Se Zn Se Zn Se Zn Se Zn Se Zn Se Zn Se Zn Se Zn Se Zn Se Zn Se Zn Se Zn Se Zn Se Zn Se Zn Se Zn Se Zn Se Zn Se Zn Se Zn Se Zn Se Zn Se Zn Se Zn Se Zn Se Zn Se Zn Se S Na In S S Na In S S Na In S S Na In S S Na In S S Na In S S Na In S S Na In S S Na In S S Na In S S Na In S S Na In S S Na In S S Na In S S Na In S S Na In S S Na In S S Na In S S Na In S S Na In S S Na In S", "substrate_atoms": 80, "positions_from_the_learned_potential_A": [[1.99, 3.24, 7.14], [3.99, 4.36, 6.51], [0.0, 11.28, 8.58], [2.0, 1.41, 8.68], [2.0, 2.83, 10.68], [0.0, 4.25, 10.64], [0.0, 0.0, 12.65], [2.0, 1.41, 12.65], [2.0, 2.82, 14.65], [0.0, 4.23, 14.65], [0.0, 0.0, 16.64], [2.0, 1.41, 16.64], [2.0, 2.82, 18.64], [0.0, 4.23, 18.64], [7.98, 0.09, 20.6], [2.0, 1.49, 20.67], [2.01, 2.84, 22.76], [7.98, 4.24, 22.82], [7.94, 11.08, 24.56], [1.99, 1.12, 24.49], [1.99, 8.88, 7.14], [3.99, 10.0, 6.51], [0.0, 5.63, 8.58], [2.0, 7.05, 8.68], [2.0, 8.48, 10.68], [0.0, 9.9, 10.64], [0.0, 5.64, 12.65], [2.0, 7.06, 12.65], [2.0, 8.47, 14.65], [0.0, 9.88, 14.65], [0.0, 5.64, 16.64], [2.0, 7.06, 16.64], [2.0, 8.47, 18.64], [0.0, 9.88, 18.64], [0.01, 5.55, 20.71], [2.0, 6.96, 20.56], [1.99, 8.59, 22.34], [7.95, 9.85, 22.46], [7.98, 6.01, 24.57], [2.0, 7.3, 24.36], [5.98, 3.24, 7.14], [7.98, 4.36, 6.51], [3.99, 11.28, 8.58], [5.99, 1.41, 8.68], [5.99, 2.83, 10.68], [3.99, 4.25, 10.64], [3.99, 0.0, 12.65], [5.99, 1.41, 12.65], [5.99, 2.82, 14.65], [3.99, 4.23, 14.65], [3.99, 0.0, 16.64], [5.99, 1.41, 16.64], [5.99, 2.82, 18.64], [3.99, 4.23, 18.64], [4.0, 0.08, 20.6], [5.99, 1.49, 20.65], [5.99, 2.77, 22.76], [4.01, 4.26, 22.84], [4.04, 11.09, 24.56], [6.0, 1.23, 24.61], [5.98, 8.88, 7.14], [7.98, 10.0, 6.51], [3.99, 5.63, 8.58], [5.99, 7.05, 8.68], [5.99, 8.48, 10.68], [3.99, 9.9, 10.64], [3.99, 5.64, 12.65], [5.99, 7.06, 12.65], [5.99, 8.47, 14.65], [3.99, 9.88, 14.65], [3.99, 5.64, 16.64], [5.99, 7.06, 16.64], [5.99, 8.47, 18.64], [3.99, 9.88, 18.64], [3.99, 5.55, 20.72], [5.99, 6.94, 20.54], [5.99, 8.43, 22.41], [4.03, 9.85, 22.47], [4.01, 6.0, 24.64], [6.0, 7.32, 24.51], [4.98, 2.51, 43.89], [2.77, 0.63, 43.74], [6.65, 0.63, 43.47], [0.53, 2.51, 43.61], [6.8, 0.63, 40.92], [4.63, 2.51, 40.99], [0.68, 2.51, 40.96], [2.49, 0.63, 40.87], [0.69, 2.52, 38.28], [6.51, 0.62, 38.19], [2.52, 0.62, 38.19], [4.35, 2.48, 38.11], [2.55, 0.64, 35.53], [0.38, 2.5, 35.45], [4.38, 2.5, 35.44], [6.21, 0.6, 35.36], [4.4, 2.52, 32.78], [2.24, 0.62, 32.7], [6.23, 0.62, 32.69], [0.08, 2.48, 32.61], [6.28, 0.57, 30.04], [4.11, 2.49, 30.01], [0.11, 2.49, 29.98], [1.94, 0.53, 29.85], [0.2, 2.55, 27.43], [5.99, 4.25, 27.1], [2.1, 4.32, 27.53], [3.83, 2.55, 27.31], [4.98, 10.03, 43.89], [2.77, 8.16, 43.74], [6.65, 8.15, 43.47], [0.53, 10.04, 43.61], [6.8, 8.16, 40.92], [4.63, 10.04, 40.99], [0.68, 10.04, 40.96], [2.49, 8.15, 40.87], [0.69, 10.04, 38.28], [6.51, 8.15, 38.19], [2.52, 8.15, 38.19], [4.35, 10.01, 38.11], [2.55, 8.16, 35.53], [0.38, 10.03, 35.45], [4.38, 10.03, 35.44], [6.21, 8.13, 35.36], [4.4, 10.04, 32.78], [2.24, 8.15, 32.7], [6.23, 8.15, 32.69], [0.08, 10.01, 32.61], [6.3, 8.16, 29.95], [4.1, 10.01, 29.83], [0.14, 10.02, 30.03], [1.89, 8.16, 29.61], [0.22, 10.09, 26.78], [5.98, 0.68, 27.31], [2.05, 0.72, 27.2], [3.82, 10.06, 26.77], [4.98, 6.27, 43.89], [2.77, 4.39, 43.74], [6.65, 4.39, 43.47], [0.53, 6.27, 43.61], [6.8, 4.39, 40.92], [4.63, 6.27, 40.99], [0.68, 6.27, 40.96], [2.49, 4.39, 40.87], [0.69, 6.28, 38.28], [6.51, 4.38, 38.19], [2.52, 4.39, 38.19], [4.35, 6.25, 38.11], [2.55, 4.4, 35.53], [0.38, 6.26, 35.45], [4.38, 6.27, 35.44], [6.21, 4.37, 35.36], [4.4, 6.28, 32.78], [2.24, 4.38, 32.7], [6.23, 4.39, 32.69], [0.08, 6.25, 32.61], [6.26, 4.4, 30.05], [4.13, 6.27, 29.9], [0.08, 6.25, 29.94], [1.95, 4.44, 30.05], [0.23, 6.08, 27.11], [6.02, 8.24, 27.13], [2.01, 8.15, 26.92], [3.84, 6.12, 27.05]], "relaxed_positions_A": [[1.99, 3.24, 7.14], [3.99, 4.36, 6.51], [0.0, 11.28, 8.58], [2.0, 1.41, 8.68], [2.0, 2.83, 10.68], [0.0, 4.25, 10.64], [0.0, 0.0, 12.65], [2.0, 1.41, 12.65], [2.0, 2.82, 14.65], [0.0, 4.23, 14.65], [0.0, 0.0, 16.64], [2.0, 1.41, 16.64], [2.0, 2.82, 18.64], [0.0, 4.23, 18.64], [7.98, 0.08, 20.6], [2.0, 1.48, 20.66], [2.03, 2.81, 22.75], [7.97, 4.19, 22.75], [7.93, 11.09, 24.58], [1.98, 1.13, 24.51], [1.99, 8.88, 7.14], [3.99, 10.0, 6.51], [0.0, 5.63, 8.58], [2.0, 7.05, 8.68], [2.0, 8.48, 10.68], [0.0, 9.9, 10.64], [0.0, 5.64, 12.65], [2.0, 7.06, 12.65], [2.0, 8.47, 14.65], [0.0, 9.88, 14.65], [0.0, 5.64, 16.64], [2.0, 7.06, 16.64], [2.0, 8.47, 18.64], [0.0, 9.88, 18.64], [0.0, 5.56, 20.68], [2.0, 6.96, 20.57], [1.99, 8.58, 22.36], [7.94, 9.85, 22.48], [7.95, 6.03, 24.3], [1.98, 7.3, 24.41], [5.98, 3.24, 7.14], [7.98, 4.36, 6.51], [3.99, 11.28, 8.58], [5.99, 1.41, 8.68], [5.99, 2.83, 10.68], [3.99, 4.25, 10.64], [3.99, 0.0, 12.65], [5.99, 1.41, 12.65], [5.99, 2.82, 14.65], [3.99, 4.23, 14.65], [3.99, 0.0, 16.64], [5.99, 1.41, 16.64], [5.99, 2.82, 18.64], [3.99, 4.23, 18.64], [3.99, 0.07, 20.6], [5.98, 1.48, 20.65], [5.95, 2.74, 22.76], [4.0, 4.26, 22.85], [4.03, 11.09, 24.59], [5.99, 1.24, 24.63], [5.98, 8.88, 7.14], [7.98, 10.0, 6.51], [3.99, 5.63, 8.58], [5.99, 7.05, 8.68], [5.99, 8.48, 10.68], [3.99, 9.9, 10.64], [3.99, 5.64, 12.65], [5.99, 7.06, 12.65], [5.99, 8.47, 14.65], [3.99, 9.88, 14.65], [3.99, 5.64, 16.64], [5.99, 7.06, 16.64], [5.99, 8.47, 18.64], [3.99, 9.88, 18.64], [3.99, 5.54, 20.72], [5.98, 6.94, 20.55], [5.98, 8.44, 22.42], [4.02, 9.85, 22.49], [4.0, 5.98, 24.66], [6.0, 7.3, 24.53], [5.02, 2.52, 43.93], [2.81, 0.65, 43.78], [6.69, 0.64, 43.5], [0.57, 2.53, 43.65], [6.84, 0.65, 40.96], [4.67, 2.53, 41.03], [0.72, 2.53, 41.0], [2.53, 0.64, 40.91], [0.73, 2.54, 38.32], [6.56, 0.64, 38.23], [2.57, 0.64, 38.23], [4.4, 2.5, 38.15], [2.59, 0.65, 35.57], [0.43, 2.52, 35.48], [4.42, 2.52, 35.48], [6.25, 0.62, 35.4], [4.44, 2.54, 32.82], [2.28, 0.64, 32.74], [6.27, 0.64, 32.73], [0.12, 2.5, 32.65], [6.3, 0.59, 30.08], [4.13, 2.51, 30.04], [0.13, 2.52, 30.0], [1.95, 0.56, 29.88], [0.2, 2.57, 27.45], [6.01, 4.27, 27.05], [2.1, 4.34, 27.57], [3.83, 2.56, 27.35], [5.02, 10.05, 43.93], [2.81, 8.17, 43.78], [6.69, 8.17, 43.5], [0.57, 10.06, 43.65], [6.84, 8.17, 40.96], [4.67, 10.05, 41.03], [0.72, 10.05, 41.0], [2.53, 8.17, 40.91], [0.73, 10.06, 38.32], [6.56, 8.16, 38.23], [2.57, 8.17, 38.23], [4.4, 10.03, 38.15], [2.59, 8.18, 35.57], [0.43, 10.04, 35.48], [4.42, 10.05, 35.48], [6.25, 8.15, 35.4], [4.44, 10.06, 32.82], [2.28, 8.16, 32.74], [6.27, 8.17, 32.73], [0.12, 10.03, 32.65], [6.31, 8.19, 30.01], [4.12, 10.04, 29.85], [0.16, 10.04, 30.05], [1.94, 8.19, 29.7], [0.22, 10.11, 26.85], [5.98, 0.7, 27.34], [2.06, 0.74, 27.23], [3.82, 10.06, 26.79], [5.02, 6.29, 43.93], [2.81, 4.41, 43.78], [6.69, 4.41, 43.5], [0.57, 6.29, 43.65], [6.84, 4.41, 40.96], [4.67, 6.29, 41.03], [0.72, 6.29, 41.0], [2.53, 4.41, 40.91], [0.73, 6.3, 38.32], [6.56, 4.4, 38.23], [2.57, 4.4, 38.23], [4.4, 6.26, 38.15], [2.59, 4.42, 35.57], [0.43, 6.28, 35.48], [4.42, 6.28, 35.48], [6.25, 4.38, 35.4], [4.44, 6.3, 32.82], [2.28, 4.4, 32.74], [6.27, 4.4, 32.73], [0.12, 6.26, 32.65], [6.28, 4.41, 30.1], [4.15, 6.28, 29.93], [0.12, 6.27, 29.95], [1.98, 4.44, 30.09], [0.22, 6.16, 27.28], [6.04, 8.23, 27.18], [1.99, 8.16, 26.99], [3.83, 6.14, 27.08]], "largest_force_eV_per_A": 0.05}, "run_times": ["structure search with the learned potential PET-MAD and D3 (164 atoms): 216 s on 16 vCPUs (AMD EPYC).", "r²SCAN+rVV10 potentials and edges of a bulk crystal in our DFT code, 2 runs (2 to 4 atoms): 4 to 5 s each on 16 vCPUs (AMD EPYC, Intel Xeon).", "HSE06 band edges of a bulk crystal in our DFT code, 2 runs (2 to 4 atoms): 6 to 7 s each on 16 vCPUs (AMD EPYC).", "r²SCAN+rVV10 relaxation of a slab in our DFT code, 3 runs (80 to 164 atoms): 22 to 278 s each on 16 vCPUs (AMD EPYC).", "r²SCAN+rVV10 single point of a slab in our DFT code, 3 runs (80 to 164 atoms): 34 to 236 s each on 16 vCPUs (AMD EPYC, Intel Xeon)."]}